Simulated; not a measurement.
{"series": "Defects on a site of Al in θ-Al2O3, at the charge -1", "what_changes": "the guest", "about": "These values are gathered from the members' own records, and the series may have further members that aren't given here. A pair of members is compared in the methods that have both. The methods disagree on it if two put it in opposite orders, each by more than any stated margin, and it's otherwise too close to tell if one is within that margin. Signs are counted likewise. A percentage is null where the mean size is within the margin. Agreement between methods doesn't show that they're right.", "quantities": [{"quantity": "the relaxation volume with the Fermi level tied to the valence band's edge, in Å³", "methods_and_checks": ["Plane-wave PAW DFT, from supercells' stresses, with each method on its own lattice. Against measurements, and as a share of their mean size, HSE06 missed the volumes of 12 dopants in Si, Ge, GaAs and diamond by 20% on average, the pressure shifts of 16 levels in Si, Ge, GaAs and InP by 19%, and the traceless dipoles of 6 defects in Si and diamond by 26%, with every clear sign right. Most of those levels' shifts are largely the band's own. No other host was checked, and so no oxide or nitride."], "members": [{"member": "Hf on a site of Al", "HSE06": 13.1, "DD-r²SCAN": 12.8, "r²SCAN": 13.0}, {"member": "Mg on a site of Al", "HSE06": 5.3, "DD-r²SCAN": 5.1, "r²SCAN": 5.3, "HSEsol": 5.1}, {"member": "Si on a site of Al", "HSE06": 4.0, "DD-r²SCAN": 3.5, "r²SCAN": 4.2}, {"member": "a vacancy of Al", "HSE06": -2.5, "DD-r²SCAN": -2.7, "r²SCAN": -2.9}], "agreement": {"margin": 0.7, "all methods": {"on_each_member's_sign": {"agree": 4, "disagree": 0}, "on_each_pair's_order": {"agree": 6, "disagree": 0}}, "DD-r²SCAN against HSE06": {"on_each_member's_sign": {"agree": 4, "disagree": 0}, "on_each_pair's_order": {"agree": 6, "disagree": 0}, "mean_difference": -0.3, "mean_absolute_difference_as_percent_of_the_mean_size": 4.8, "mean_absolute_difference_in_changes_between_members_as_percent_of_their_mean_size": 2.1}, "r²SCAN against HSE06": {"on_each_member's_sign": {"agree": 4, "disagree": 0}, "on_each_pair's_order": {"agree": 6, "disagree": 0}, "mean_difference": -0.075, "mean_absolute_difference_as_percent_of_the_mean_size": 2.8, "mean_absolute_difference_in_changes_between_members_as_percent_of_their_mean_size": 4.0}}}]}